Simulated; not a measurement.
{"formula": "Zn4P6N12Te", "space_group": "I-43m", "property": "surface energy and band edges", "of": {"face": "(1 1 0)", "terminations": ["Zn2N2Te, with 2 P at 1.47 Å beneath it as cut", "2 P, with 3 N at 0.17 Å beneath it as cut"]}, "method": {"name": "r²SCAN on a slab", "program": "dft"}, "notes": ["The cut breaks 4.1 P–N (1.63 Å), 4.1 Zn–N (2.02 Å) and 2.1 Zn–Te (2.59 Å) bonds per nm², for the two new faces together.", "The slab's two sides differ, so its energy and stress are their means, and any pair of numbers is in the order of the terminations.", "The slab is bare and stoichiometric. A learned potential (PET-OMat) chose its cut.", "The values leave out spin–orbit coupling.", "The remaining notes are on the crystal's structure and ground state.", "The gap in r²SCAN is typically 20 to 30% too narrow, by our tests.", "With spin–orbit coupling a gap in r²SCAN is usually too narrow, so it needn't be nearer the real one than the gap without."], "caution": "Some of these results are doubtful; see the notes after them.", "values": {"mean_surface_energy_J_per_m2": null, "ionisation_energy_eV": null, "electron_affinity_eV": null}, "structure": {"cell": {"a": 8.3}, "sites": [["Zn", "8c", 0.1804, 0.1804, 0.1804], ["P", "12d", 0.25, 0.5, 0], ["N", "24g", 0.1423, 0.1423, 0.4172], ["Te", "2a", 0, 0, 0]], "relaxed_in": "r²SCAN", "starting_structure": "a guess, made by putting other elements into another crystal's structure, and relaxing or resizing it with learned potentials", "slab": {"atoms": 69, "thickness_A": 17.6, "surface_cell": {"a": 7.19, "b": 7.19, "gamma": 109.5}}}, "ground_state": {"method": "r²SCAN", "program": "dft", "energy_above_hull_meV_per_atom": 0, "magnetic_order": "none"}, "notes_on_the_results": {"notes": ["As cut, the slab has an electric field inside, from a polar cut or from charge that passes between its sides, and it wasn't relaxed. Another termination of this face needn't have one. Such a field tilts a slab's levels, and makes its energy depend on its thickness. So its figures are unreliable, and none is given as a value."], "on_the_method": {"known_error": "None applies, since it gives no value."}}, "run_times": {"this_property": ["The learned potential PET-OMat, first guess at the structure, which DFT may not use (23 atoms): 10 s on 4 vCPUs (AMD EPYC).", "The learned potential PET-OMat, screening and relaxations of candidate slabs, 4 runs: from 2.2 min (at most 128 atoms, 1 face) to 6.7 min (at most 128 atoms, 6 faces) on 16 vCPUs (AMD EPYC), summing to 17 min.", "r²SCAN single point, 20 runs: from 20 s (69 atoms, 9 k-points, cell with vacuum) to 6.9 min (138 atoms, 40 k-points, cell with vacuum) on 16 vCPUs (AMD EPYC), summing to 36 min.", "r²SCAN single point, 5 runs: from 13 s (23 atoms, 54 k-points) to 50 s (46 atoms, 30 k-points) on 4 vCPUs (AMD EPYC), summing to 2.4 min.", "r²SCAN relaxation in a fixed cell, 7 runs (cell with vacuum): from 24 s (69 atoms, 4 k-points, 6 steps) to 9.0 min (138 atoms, 24 k-points, 9 steps) on 16 vCPUs (AMD EPYC), summing to 20 min.", "r²SCAN single point with band energies, 2 runs (cell with vacuum): 78 s (115 atoms, 9 k-points, bands at 16 k-points) and 3.7 min (138 atoms, 12 k-points, bands at 17 k-points) on 16 vCPUs (AMD EPYC).", "r²SCAN single point with band energies (23 atoms, 3×3×3 k-mesh, bands at 1 k-point): 9 s on 4 vCPUs (AMD EPYC).", "HSE06 single point with band energies (23 atoms, 3×3×3 k-mesh, bands at 5 k-points): 25 s on 16 vCPUs (AMD EPYC).", "HSE06 single point, 3 runs (cell with vacuum): from 76 s (69 atoms, 4 k-points) to 5.8 min (92 atoms, 6 k-points) on 16 vCPUs (AMD EPYC), summing to 12 min.", "Together these used 24 vCPU-hours.", "These runs were for 6 cuts of its faces together."]}}